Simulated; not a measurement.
{"film": "amorphous InGaZnO₄ of low density (5.53 g/cm³)", "defect": "a doubly ionised oxygen vacancy", "series": "Oxygen vacancies in whole cells of amorphous In–Ga–Zn oxides, from film to film", "method": "Plane-wave PAW DFT in our DFT code, at the one k-point (¼, ¼, ¼) and at the film's own fixed lattice. r²SCAN found the structures, with the middle of a smooth cutoff at 330 eV in the searches and then at 540 eV. HSE06, DD-PBE0 and HISS are single points at those structures, at 510 eV. DD-PBE0 has 1/ε∞ = 0.292 of exact exchange, by the film's calculated ε∞, and HISS is a double range-separated hybrid. An even number of electrons was relaxed without spin, and then tested for a lower magnetic state in r²SCAN, but not in the hybrids. \"HSE06, relaxed\" has each structure converged again in HSE06. The search alone was at the k-point (½, ½, ½). A site is named by the metals about its O in the perfect film. A vacancy's site is the O's place that is left over when all O are matched to those by the least movement. The vacancy was relaxed at every O, and again with each near O halfway into it. Further starts came from a learned potential, which relaxed nine hard shakes at every O, and annealed the 16 lowest sites for 16 ps at up to 900 K. The neutral vacancy was relaxed at every O and about the lowest ionised forms, with metals drawn together, but had no anneal of its own, which may raise the level. A neutral form counts only if it keeps its electrons, though one that gives them to the conduction band may lie lower. A minimum or a hop wasn't kept if its atoms that move over 0.5 Å (16 or more, for a neutral form) form a chain across the cell, and so join their own images. A glass can relax for good when it's disturbed. So at low or limiting minima the defect was undone and the film relaxed, and any gain of over 0.05 eV was added back there, and at each minimum that is nearer to that film than to the first. That test can miss a gain, so a low site may still owe some of its depth to one. It can also find a gain that a form hadn't taken, which puts that form too high. A vacancy's O was put back in its own place and in other holes, 24 of them for the lowest sites. Hops between those minima were then tried in rounds, the likeliest to carry the flow first, by nudged elastic bands, and each saddle was converged and relaxed down both sides. It gets the lesser of their gains, and lies no lower than either. A converged elastic band also joins its own ends, at its top, and a low one that failed to was run longer, with twice the images. A band can step over a narrow saddle or a gain, or pass through a minimum or a hop that spans the cell, and so may join its ends too low. A minimum's chain across the cell was counted from the first film. But once the search had ended, up to two refused minima of charge +2 were tested further, if they lay over 0.05 eV under the lowest and had no chain as counted from a film that had relaxed for good. Each was kept if it stayed that low after more tests for a gain, and also after allowing for its change against plain vacancies in a cell four times as large. A gain that those tests found was also added back at any kept minimum that is nearer to its film than to every earlier one. The long-range barrier is the top of the lowest way that was found from a site to its own periodic image, over the cell's lowest site, without the zero-point energy. The diffusivity D is that of one defect in equilibrium on the whole periodic network, as the mean of three axes. The search aims at the lowest way in any direction, so D is often that of one channel, which repeats from cell to cell. Rates are from harmonic transition-state theory with quantum modes and no thermal expansion, times Skodje and Truhlar's tunnelling factor for a parabolic barrier. A prefactor is one saddle's rate divided by exp(−barrier/kT), so it includes the zero-point energy, which the barrier leaves out. Every method's rate has r²SCAN's prefactor, in which any other mode within 15 cm⁻¹ of zero counts as 15. The modes are the whole cell's, at the search's settings. A site's share of the time includes its vibrations' free energy, and a rate from the lowest site counts only for that site's share. Only the sites and saddles that matter most were converged at 540 eV, and have their own hybrids and modes. The rest keep the search's energies, moved as those moved on average, though a hybrid can reorder them by a few tenths of an eV. A linear fit of ours, of the hybrids' energies to interatomic distances, then picked any further minima of charge +2 that a hybrid might put under the lowest, and up to three of those were converged too. One was passed over if it lay in another relaxed film, or if its own or a neighbour's undoing showed a gain in r²SCAN, or by that fit one of over half its depth in a hybrid. No value is the fit's. It also picked saddles to converge, where their assumed heights made a hybrid's way across seem too low or too high. A step's free energy is never taken as lower than that of either end. Where unconverged minima more than halved D in that way, the weightiest were converged too. A missed hop would make D too low, and a missed deeper site too high. A real film also has rarer and deeper sites than one cell, and other defects that trap, so fewer defects should move more slowly there. A formation energy has the Fermi level at the same method's conduction edge, with the atoms at rest, counts O from ½O₂ and H from ½H₂, and has Kumagai and Oba's correction for a charge's images, as the mean over the cell's converged structures at that charge. The level is the Fermi level at which the lowest forms that were found at the two charges tie, wherever they lie in the cell. It's counted from that edge, so one in the gap is negative. D is the vacancy's, as the net flow of O that it carries, and not a tracer's. D at the edge is for the Fermi level at the conduction edge, if the ionised vacancy freely becomes the cell's lowest neutral one, which is assumed not to move. That one's hops would raise it, and a lower neutral form would lower it. It leaves out the charge +1, and the change in vibrations between those two. In, Ga and Zn count as bonded to O within 2.65, 2.35 and 2.5 Å, and to H within 2.45, 2.2 and 2.25. A bond to O is broken or made if it passes that by 0.15 Å on both sides.", "film's_making": "The film is modelled by 8 cubic, periodic and stoichiometric cells of 168 atoms, with no surface and no hydrogen of their own. A learned potential cooled each from a melt, at 10 K/ps from 1,900 to 700 K, in a swollen box that it then released, which left it less dense, with wider voids. r²SCAN relaxed the cells to zero pressure, though a cube keeps a shear stress of about 1 GPa, and aged them: it put a vacancy (neutral, and +2) or a proton at each O, or a hydride beside each metal atom, relaxed, undid that and relaxed again, and kept any form that was over 0.04 eV lower with no O–O or metal–metal bond. A wider search can still find lower ones. A sputtered or ALD film isn't made so, and its structure may differ.", "known_errors": "An ionised vacancy's change fills much of so small a cell, so one cell's figures are rough. In six cells of different compositions, r²SCAN's search went on with more starts at every O, about 65% more hops and a longer anneal at 1,000 K. That found a lower way across in three, by 0.10 to 0.32 eV, and moved the barrier by 0.13 eV (root mean square; 9%) and D at 300 °C by 0.9 of a decade. In 12 cells the lowest site and the two weightiest saddles were converged again in a cell eight times as large, in r²SCAN at the lower cutoff and with no new search. The heights of 19 saddles moved by 0.27 eV (root mean square; 19% of the mean barrier), and by up to 0.8, while 5 didn't converge. None of those cells was of lowered density. A minimum that is nearer to several relaxed films than to the first takes the greatest of their gains, which may be too much. At the search's own sites every method takes r²SCAN's gain, which the lowest has in about a third of the cells. Some of a site's depth in a hybrid may be a gain of the film's that r²SCAN lacks. The remaining tests were of single hops in such films. At the full cutoff and with opposite finite differences, 12 hops' r²SCAN prefactors moved by 0.08 of a decade (root mean square; 20%), but the harmonic approximation itself wasn't tested. At the same structures, 31 r²SCAN barriers differed in VASP by 0.05 eV (root mean square; 6%). Against the RPA at the same structures, 36 barriers of defects with H were on average 12% lower in r²SCAN, and 7 to 8% in HSE06 and DD-PBE0, while HISS's scattered by 12%. For 24 of bare vacancies, the root mean square difference was 5% in HSE06 and DD-PBE0, 10% in r²SCAN and 14% in HISS.", "lab_check": "We found no measured barrier or rate that is known to be this defect's, so these values are unchecked. Models of films' anneals and transistors' drift that were built on like calculations have missed their tests against measurements.", "cell": {"name": "cell 5", "atoms": "In24 Ga24 Zn24 O96", "side_Å": 13.09, "film's_density_g/cm³": 5.53, "defects_per_cm³": "4e+20"}, "search": "708 relaxations and 630 tried hops gave 638 minima and 379 saddles that were kept. Of those, 7 sites and 8 tops were converged at 540 eV and kept, which in r²SCAN at 300 °C have 95% of the defect's time and 85% of the resistance. The main ones are given.", "lowest_sites": [{"site": "O 139 (Zn4)", "film's_change": {"furthest_move": "Zn by 2.25 Å", "move_over_0.5_Å": "5 Zn, 9 O and 1 Ga", "bonds_broken": "2 In–O, 1 Ga–O and 5 Zn–O", "bonds_made": "2 In–O, 1 Ga–O and 10 Zn–O"}, "over_the_lowest_eV": {"r²SCAN": 0.0, "HSE06": 0.17, "DD-PBE0": 0.25, "HISS": 0.49, "HSE06, relaxed": 0.17}, "share_of_the_defect's_time_in_r²SCAN": {"100 °C": "91%", "400 °C": "64%"}, "notes": ["Here or in a minimum beside it the film itself has relaxed for good, for which 0.96 eV, from the search, was added to every method's energy."]}, {"site": "O 103 (In2Zn2)", "film's_change": {"furthest_move": "O by 1.36 Å", "move_over_0.5_Å": "8 O and 3 Zn", "bonds_broken": "1 Ga–O and 7 Zn–O", "bonds_made": "2 In–O and 5 Zn–O"}, "over_the_lowest_eV": {"r²SCAN": 0.02, "HSE06": 0.0, "DD-PBE0": 0.0, "HISS": 0.0, "HSE06, relaxed": 0.0}, "share_of_the_defect's_time_in_r²SCAN": {"100 °C": "0%", "400 °C": "1%"}, "notes": ["Here or in a minimum beside it the film itself has relaxed for good, for which 0.12 eV, from the search, was added to every method's energy."]}], "lowest_way_across_in_r²SCAN": {"steps": 15, "sites": "O 141 (InZn2), O 112 (GaZn3), O 97 (GaZn3), O 103 (In2Zn2), O 139 (Zn4), O 162 (InGaZn2), O 125 (In2Ga), O 141 (InZn2)"}, "limiting_steps": [{"step": "O moves into the vacancy", "top": "a saddle", "sites": ["In2Ga", "InZn2"], "film's_change": {"furthest_move": "O by 1.60 Å", "move_over_0.5_Å": "1 O, 3 Zn, 1 Ga and 1 In", "bonds_broken": "1 In–O, 1 Ga–O and 3 Zn–O", "bonds_made": "1 Ga–O and 3 Zn–O"}, "moving_O's_metals": "Zn at 1.91 Å (4 O), In at 1.94 Å (4 O)", "imaginary_wavenumber_cm⁻¹": 113, "over_the_lowest_site_eV": {"r²SCAN": 1.38, "HSE06": 1.57, "DD-PBE0": 1.65, "HISS": 1.92, "HSE06, relaxed": 1.58}, "prefactor_from_r²SCAN's_lowest_site_THz": {"100 °C": 1.8, "200 °C": 2.2, "300 °C": 2.4, "400 °C": 2.6}, "share_of_the_network's_resistance_in_r²SCAN": {"100 °C": "46%", "400 °C": "30%"}}, {"step": "O moves into the vacancy", "top": "a saddle", "sites": ["In2Ga", "InZn2"], "film's_change": {"furthest_move": "O by 1.60 Å", "move_over_0.5_Å": "1 O, 4 Zn, 1 Ga and 1 In", "bonds_broken": "1 Ga–O and 3 Zn–O", "bonds_made": "1 Ga–O and 3 Zn–O"}, "moving_O's_metals": "Zn at 1.91 Å (4 O), In at 1.94 Å (4 O)", "imaginary_wavenumber_cm⁻¹": 109, "over_the_lowest_site_eV": {"r²SCAN": 1.35, "HSE06, relaxed": 1.53}, "prefactor_from_r²SCAN's_lowest_site_THz": {"100 °C": 0.69, "200 °C": 0.85, "300 °C": 0.95, "400 °C": 1.0}, "share_of_the_network's_resistance_in_r²SCAN": {"100 °C": "44%", "400 °C": "20%"}, "sets_the_barrier_in": ["r²SCAN", "HSE06", "DD-PBE0", "HISS", "HSE06, relaxed"]}, {"step": "O moves into the vacancy", "top": "a saddle", "sites": ["GaZn3", "InZn2"], "O_moves_Å": 2.04, "film's_change": {"furthest_move": "O by 2.04 Å", "move_over_0.5_Å": "4 O, 2 Zn and 1 Ga", "bonds_broken": "1 In–O and 1 Ga–O", "bonds_made": "1 In–O, 1 Ga–O and 3 Zn–O"}, "moving_O's_metals": "Zn at 1.79 Å (3 O), Zn at 1.90 Å (4 O), Zn at 2.13 Å (4 O)", "imaginary_wavenumber_cm⁻¹": 73, "over_the_lowest_site_eV": {"r²SCAN": 1.24, "HSE06": 1.39, "HISS": 1.63, "HSE06, relaxed": 1.39}, "prefactor_from_r²SCAN's_lowest_site_THz": {"100 °C": 0.72, "200 °C": 1.0, "300 °C": 1.2, "400 °C": 1.4}, "share_of_the_network's_resistance_in_r²SCAN": {"100 °C": "4%", "400 °C": "13%"}}], "long-range_barrier_eV": {"r²SCAN": 1.35}, "its_range_across_methods": {"eV": 0.51, "percent_of_their_mean": 32}, "that_barrier_plus_the_lowest_site's_formation_energy_eV": {"r²SCAN": 3.68, "HSE06": 3.94, "DD-PBE0": 4.94, "HISS": 5.01, "HSE06, relaxed": 4.02}, "plainly_relaxed_vacancies_over_the_lowest_site_in_r²SCAN_eV": {"least": 0.22, "median": 1.48}, "level_(+2/0)_between_the_lowest_forms,_from_the_conduction_edge_eV": {"r²SCAN": 0.22, "HSE06": 0.06, "DD-PBE0": -0.35, "HISS": -0.07, "HSE06, relaxed": 0.03}, "diffusivity": {"100 °C": {"log10_of_D_in_cm²/s": {"r²SCAN": -20.1, "HSE06": -20.9, "DD-PBE0": -21.6, "HISS": -25.0, "HSE06, relaxed": -21.0}, "range_in_decades": 4.9, "log10_of_D_at_the_edge": {"r²SCAN": -20.1, "HSE06": -20.9, "DD-PBE0": -30.8, "HISS": -26.9, "HSE06, relaxed": -21.1}}, "200 °C": {"log10_of_D_in_cm²/s": {"r²SCAN": -16.2, "HSE06": -16.9, "DD-PBE0": -17.3, "HISS": -19.8, "HSE06, relaxed": -16.9}, "range_in_decades": 3.6, "log10_of_D_at_the_edge": {"r²SCAN": -16.2, "HSE06": -16.9, "DD-PBE0": -24.3, "HISS": -21.2, "HSE06, relaxed": -17.0}}, "300 °C": {"log10_of_D_in_cm²/s": {"r²SCAN": -13.6, "DD-PBE0": -14.6}, "range_in_decades": 2.8, "log10_of_D_at_the_edge": {"r²SCAN": -13.6}}, "400 °C": {"log10_of_D_in_cm²/s": {"r²SCAN": -11.8, "HSE06": -12.4, "DD-PBE0": -12.6, "HISS": -14.1, "HSE06, relaxed": -12.4}, "range_in_decades": 2.3, "log10_of_D_at_the_edge": {"r²SCAN": -11.8, "HSE06": -12.4, "DD-PBE0": -17.0, "HISS": -14.9, "HSE06, relaxed": -12.4}}}, "Arrhenius_fit_of_D": {"activation_energy_eV": {"r²SCAN": 1.38}, "log10_of_D0_in_cm²/s": {"HSE06": -1.7, "DD-PBE0": -1.4, "HISS": -0.5}}, "notes": ["The defect was undone at 63 minima of charge +2, and gains of up to 1.33 eV were added back at 150 of all 638. Without that, r²SCAN's barrier in the search would be 2.31 eV and not 1.35.", "In the search's r²SCAN a refused minimum lay 0.42 eV (31% of the long-range barrier) under the lowest site, in a film that had relaxed for good, with the gain that was then known added back. It wasn't kept, as its own or a neighbouring minimum's test found a still lower film, though it may not have taken all that gain.", "In the search's r²SCAN a refused minimum lay 0.12 eV (9% of the long-range barrier) under the lowest site, in a film that had relaxed for good, with the gain that was then known added back. It wasn't kept, as after further tests for a gain it lay 0.05 eV under, and then rose by 0.09 in a cell four times as large.", "After those tests another refused minimum of that sort lay 0.05 eV (4% of the long-range barrier) under the lowest that is kept, in the search's r²SCAN. It didn't have the full tests, which most such minima fail."], "run_times": ["rough r²SCAN relaxations of a search, in our DFT code, 280 runs (168 atoms): 49 to 1,747 s each on 4 vCPUs (AMD EPYC, Intel Xeon).", "rough r²SCAN searches for saddles, from guesses or nudged elastic bands, with their descents, in our DFT code, 314 runs (167 atoms): 154 to 6,143 s each on 4 vCPUs (AMD EPYC, Intel Xeon).", "rough r²SCAN relaxations of a search, in our DFT code, 31 runs (168 atoms): 43 to 856 s each on 8 vCPUs (AMD EPYC, Intel Xeon).", "rough r²SCAN relaxations in a cell four times as large, in our DFT code, 6 runs (671 to 672 atoms): 151 to 626 s each on 16 vCPUs (AMD EPYC).", "r²SCAN relaxation and single point, in our DFT code, 7 runs (167 atoms): 160 to 671 s each on 8 vCPUs (AMD EPYC, Intel Xeon).", "single points in HSE06, DD-PBE0, HISS, with the search for lower states, in our DFT code, 9 runs (167 atoms): 647 to 2,491 s each on 16 vCPUs (AMD EPYC, Intel Xeon).", "HSE06 relaxation and single point, in our DFT code, 4 runs (167 atoms): 358 to 1,214 s each on 16 vCPUs (AMD EPYC, Intel Xeon).", "the whole cell's rough r²SCAN force constants, by finite differences, in our DFT code, 8 runs (167 atoms): 6,655 to 19,275 s each on 4 vCPUs (AMD EPYC, Intel Xeon).", "single points in HSE06, DD-PBE0, HISS, with the search for lower states, in our DFT code, 6 runs (167 atoms): 53 to 61 s each on one H100.", "HSE06 relaxation and single point, in our DFT code, 3 runs (167 atoms): 34 to 36 s each on one H100.", "the whole cell's rough r²SCAN force constants, by finite differences, in our DFT code, 7 runs (167 atoms): 133 to 161 s each on one H100.", "r²SCAN saddle search and single point, in our DFT code, 8 runs (167 atoms): 214 to 707 s each on 8 vCPUs (AMD EPYC, Intel Xeon).", "HSE06 saddle search and single point, in our DFT code, 5 runs (167 atoms): 599 to 2,441 s each on 16 vCPUs (AMD EPYC, Intel Xeon).", "HSE06 saddle search and single point, in our DFT code, 3 runs (167 atoms): 39 to 48 s each on one H100.", "the molecule O₂ in each method, in our DFT code (2 atoms): 229 s on 8 vCPUs (AMD EPYC)."]}